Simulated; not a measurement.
{"title": "Ordered monolayers of R–PO(OH)₂ (R = 11-aminoundecyl) on bare monoclinic ZrO₂(-111)", "method": "Plane-wave PAW DFT in VASP 6.6.1, at 0 K with no vibrations. rev-vdW-DF2 relaxed the structures, and r²SCAN+rVV10, optB88-vdW and BEEF-vdW are single points on those. The three vdW-DFs use VASP's recommended PAW datasets at 500 eV, and r²SCAN+rVV10 harder ones at 600 eV. The single points have real-space projectors, a dipole correction and on a metal a finer mesh of k-points than the relaxations. Smearing is Gaussian, of 0.15 eV on a metal and otherwise 0.03, and energies are extrapolated to none. At each density, rigid molecules with extended chains were packed from random starts, the learned potential PET-MAD-S with D3 relaxed and varied the best of those, and DFT relaxed the lowest few. The free molecule is the lowest of up to four conformers, with its chain extended. A second search on the potential began from the lowest arrangements of the heads and their protons that it had found with ethyl tails.", "known_errors": "This kind of calculation missed our marks against measured monolayers, each of which was compared at its measured density, or else at the one with the lowest energy per molecule. For 33 layers the change of work function was off by 0.5 to 0.6 eV (69 to 87%, by the functional), mostly too negative, which is about as poor as guessing one value. Only 8 of those were measured from a clean face, and there rev-vdW-DF2 was off by 0.4 eV (56%). The tilts of 22 were off by 23° (109%), mostly too large. The thicknesses of 13 were off by 18%, and the densities of 18 by 19%, both mostly too small. The energies are unchecked. A second, harder search of 55 random layers found a packing over 0.1 eV lower for 3 of them, by up to 0.3 eV (16%). It moved their changes of work function, which depend strongly on the packing, by about 0.14 eV (12%) on average, and by up to 1.6 eV. Finer k-points moved 16 layers' energies by at most 0.02 eV (0.3% on average). The layer is a perfect crystal with at most three molecules in its cell, on a flat face. So small a cell can space the heads unevenly, which overstates a layer's crowding. A real layer has disordered chains, domains and pinholes, and may rebuild the face, as thiolates do on Cu, Ag and Au by binding adatoms. The search started from the stated form of the head, with acidic protons free to move, so another form may be lower. No barrier to forming the layer, or to its falling apart, was calculated. The energies leave out the entropy that a gas loses on binding, and any solvent, so they don't by themselves say which density forms. ", "face": {"name": "bare monoclinic ZrO₂(-111)", "made": "The slab was cut from the bulk crystal, with 3 trilayers, of which the lowest is held. Its back is bare and relaxed. It keeps the lattice constants of r²SCAN+rVV10, and was relaxed again in each layer's own cell."}, "molecule": {"formula": "C₁₁H₂₆NO₃P", "smiles": "OP(=O)(O)CCCCCCCCCCCN", "R": "11-aminoundecyl"}, "equation": "R–PO(OH)₂ → RPO₃H* + H*", "notation": "* marks what is on the face, and a negative energy is downhill from the clean face and the gas. The H* is on one of the face's anions. A tilt is from the face's normal, and the thickness runs from the clean face's highest atom to each molecule's highest, both other than H, and is averaged over the cell's molecules. The change of work function is that of the vacuum level over the face, against that under the slab. It leaves out band bending.", "layers": [{"molecules_per_nm²": 4.51, "area_per_molecule_Å²": 22.2, "molecules_in_the_cell": 2, "k_points": "3×3", "energy_of_the_equation_per_molecule_eV": {"rev-vdW-DF2": -3.44, "r²SCAN+rVV10": -3.72, "optB88-vdW": -3.96, "BEEF-vdW": -2.55}, "energy_per_area_in_rev-vdW-DF2_eV_per_nm²": -15.5, "change_of_work_function_eV": {"rev-vdW-DF2": -1.21, "r²SCAN+rVV10": -1.16, "optB88-vdW": -1.2, "BEEF-vdW": -1.09}, "tilt_of_each_tail_degrees": [32, 39], "thickness_Å": 14.8, "gauche_bonds_within_the_cell's_tails": 0, "each_molecule's_bonds_to_the_face_Å": ["O–Zr 2.18, O–Zr 2.19", "O–Zr 2.18"], "packings_relaxed_with_the_potential": 480, "DFT's_other_packings_above_it_eV_per_molecule": [0.0, 0.22], "doubts": ["Some of these results are doubtful; see the notes after them."], "notes_on_the_results": {"doubts": ["A proton has passed between the cell's heads, which hold 0 and 2 acidic H, so the equation gives only their average form."]}}, {"molecules_per_nm²": 2.25, "area_per_molecule_Å²": 44.3, "molecules_in_the_cell": 1, "k_points": "3×3", "energy_of_the_equation_per_molecule_eV": {"rev-vdW-DF2": -4.17, "r²SCAN+rVV10": -4.6, "optB88-vdW": -4.64, "BEEF-vdW": -3.48}, "energy_per_area_in_rev-vdW-DF2_eV_per_nm²": -9.4, "change_of_work_function_eV": {"rev-vdW-DF2": -1.48, "r²SCAN+rVV10": -1.44, "optB88-vdW": -1.47, "BEEF-vdW": -1.36}, "tilt_of_each_tail_degrees": [68], "thickness_Å": 8.6, "gauche_bonds_within_the_cell's_tails": 0, "each_molecule's_bonds_to_the_face_Å": ["O–Zr 2.14, O–Zr 2.16, O–Zr 2.26"], "packings_relaxed_with_the_potential": 236, "DFT's_other_packings_above_it_eV_per_molecule": [0.01, 0.04], "notes_on_the_results": {"doubts": ["Protons moved as it relaxed. In each cell the molecules have given 2 to the face, where by the equation they give 1. The values are of the relaxed structure."]}}], "between_the_densities": {"molecules_per_nm²_with_the_lowest_energy_per_molecule": {"rev-vdW-DF2": 2.25, "r²SCAN+rVV10": 2.25, "optB88-vdW": 2.25, "BEEF-vdW": 2.25}, "one_density_is_within_0.05_eV_of_the_lowest_in_every_method": true, "energy_of_each_added_molecule_eV": {"from 2.25 to 4.51 per nm²": {"rev-vdW-DF2": -2.7, "r²SCAN+rVV10": -2.8, "optB88-vdW": -3.3, "BEEF-vdW": -1.6}}, "note": "An added molecule's energy is a small difference between two layers, which magnifies their errors several times."}, "structure_of_one_layer": {"molecules_per_nm²": 4.51, "cell_Å": [[6.32, 3.705, 0.0], [-5.65, 3.705, 0.0], [0.0, 0.0, 48.0]], "atoms_Å": ["O -3.97 3.23 1.00 held", "O 5.03 4.15 1.45 held", "O -1.21 4.24 1.54 held", "Zr -2.44 2.35 1.90 held", "O 2.58 4.36 1.93 held", "Zr 3.83 2.60 2.15 held", "Zr 0.66 3.83 2.43 held", "O 1.80 2.03 2.14 held", "Zr 0.59 0.35 2.43 held", "O 0.23 5.85 2.95 held", "O -0.56 2.26 3.15 held", "O -3.38 3.10 3.50 held", "O 3.76 2.95 4.15", "O 1.04 3.91 4.53", "O 0.24 0.29 4.75", "Zr -0.12 5.78 5.09", "O -1.40 4.16 5.26", "Zr -0.27 2.30 5.30", "Zr -3.36 3.54 5.51", "O -2.23 1.72 5.56", "Zr 2.82 3.84 5.79", "O 1.80 1.87 6.05", "O 1.66 5.68 6.34", "O 4.54 2.95 6.68", "O -0.28 2.65 7.36", "O -3.04 3.66 7.73", "O 2.44 3.70 7.93", "Zr 1.43 1.74 8.17", "O 0.21 0.13 8.55", "Zr 1.98 5.71 8.56", "Zr 4.53 3.33 8.75", "O -0.01 5.11 8.68", "Zr -1.25 3.50 9.02", "O -2.31 1.60 9.17", "O -2.49 5.42 9.51", "O 0.50 2.60 9.85", "O -4.55 2.23 10.73", "P -5.59 3.08 11.56", "O -5.01 4.50 11.75", "O -6.96 3.09 10.87", "C -5.71 2.34 13.22", "C -6.51 3.23 14.17", "C -6.48 2.87 15.67", "C -7.21 3.98 16.45", "C -7.23 3.88 17.97", "C -7.96 5.08 18.58", "C -8.00 5.13 20.11", "C -8.76 6.35 20.64", "C -8.77 6.48 22.16", "C -9.58 7.68 22.66", "C -9.54 7.84 24.18", "N -10.46 8.89 24.62", "H -3.31 1.77 11.71", "H -6.10 1.32 13.12", "H -4.67 2.23 13.58", "H -7.56 3.30 13.83", "H -6.13 4.26 14.10", "H -5.43 2.79 16.01", "H -6.94 1.88 15.86", "H -6.75 4.94 16.17", "H -8.25 4.04 16.08", "H -6.19 3.84 18.36", "H -7.71 2.94 18.30", "H -9.00 5.10 18.19", "H -7.50 6.01 18.20", "H -8.46 4.21 20.50", "H -6.96 5.15 20.50", "H -9.81 6.31 20.27", "H -8.33 7.27 20.19", "H -9.17 5.56 22.62", "H -7.73 6.56 22.53", "H -10.63 7.59 22.34", "H -9.20 8.61 22.19", "H -8.49 8.02 24.49", "H -9.84 6.89 24.65", "H -10.27 9.77 24.13", "H -10.32 9.10 25.62", "O -1.65 3.68 11.15", "P -1.74 3.02 12.52", "O -2.62 1.71 12.45", "O -0.37 2.62 13.14", "C -2.48 4.20 13.64", "C -2.64 3.81 15.12", "C -3.43 4.93 15.81", "C -3.52 4.86 17.33", "C -4.28 6.07 17.86", "C -4.37 6.19 19.38", "C -5.14 7.43 19.80", "C -5.23 7.67 21.31", "C -6.04 8.92 21.64", "C -6.11 9.28 23.12", "C -6.98 10.52 23.36", "N -7.02 11.06 24.72", "H 0.09 1.81 12.60", "H -1.89 5.13 13.55", "H -3.46 4.42 13.19", "H -1.65 3.68 15.59", "H -3.16 2.84 15.22", "H -4.45 4.96 15.38", "H -2.97 5.90 15.53", "H -4.02 3.92 17.64", "H -2.50 4.82 17.76", "H -5.30 6.07 17.44", "H -3.80 6.99 17.47", "H -3.35 6.21 19.81", "H -4.85 5.28 19.80", "H -4.68 8.32 19.32", "H -6.17 7.38 19.38", "H -4.21 7.77 21.72", "H -5.68 6.79 21.80", "H -5.62 9.79 21.08", "H -7.07 8.80 21.25", "H -5.09 9.47 23.51", "H -6.51 8.42 23.70", "H -8.02 10.29 23.03", "H -6.63 11.33 22.71", "H -6.15 11.56 24.91", "H -7.12 10.32 25.42", "H -2.49 5.42 10.49", "H 0.50 1.94 10.61"]}, "run_times": ["rev-vdW-DF2 relaxation of a molecule in VASP, with the learned potential PET-MAD-S choosing the steps, 4 runs (42 atoms): 250 to 518 s each on 32 vCPUs (AMD EPYC, Intel Xeon).", "single points of a molecule in VASP, in rev-vdW-DF2, optB88-vdW, BEEF-vdW (42 atoms): 497 s on 32 vCPUs (AMD EPYC).", "single points of a molecule in VASP, in r²SCAN+rVV10 (42 atoms): 528 s on 32 vCPUs (Intel Xeon).", "search over packings with the learned potential PET-MAD-S and D3, 10 runs (62 to 120 atoms): 543 to 1,490 s each on 32 vCPUs (AMD EPYC, Intel Xeon).", "rev-vdW-DF2 relaxation in VASP, with the learned potential PET-MAD-S choosing the steps, 6 runs (78 to 120 atoms): 615 to 1,455 s each on 32 vCPUs (AMD EPYC, Intel Xeon).", "rev-vdW-DF2 relaxation in VASP, with the learned potential PET-MAD-S choosing the steps, 3 runs (36 atoms): 1,030 to 1,074 s each on 16 vCPUs (AMD EPYC).", "single points in VASP, in rev-vdW-DF2, optB88-vdW, BEEF-vdW, 2 runs (78 to 120 atoms): 661 to 850 s each on 32 vCPUs (AMD EPYC).", "single points in VASP, in r²SCAN+rVV10, 3 runs (36 to 120 atoms): 968 to 1,191 s each on 32 vCPUs (AMD EPYC, Intel Xeon).", "single points in VASP, in rev-vdW-DF2, with spin, 2 runs (78 to 120 atoms): 518 to 860 s each on 32 vCPUs (AMD EPYC, Intel Xeon).", "single points in VASP, in rev-vdW-DF2, optB88-vdW, BEEF-vdW (36 atoms): 792 s on 16 vCPUs (AMD EPYC).", "search over packings with the learned potential PET-MAD-S and D3, 10 runs (49 to 78 atoms): 247 to 548 s each on 16 vCPUs (AMD EPYC)."]}